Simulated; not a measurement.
{"material": "P6₃/mmc PtSb(10-11) on P6₃/mmc YCuO₂(10-10)", "family": "metals on semiconductors and insulators", "design": {"substrate": "YCuO2", "film": "PtSb", "fit": 1}, "method": "One abrupt interface between two stoichiometric slabs in vacuum, at 0 K, with the film strained to the substrate. Indices are on the axes of each space group's standard setting. Each crystal was relaxed beforehand in r²SCAN+rVV10 in VASP. The learned potential PET-MAD ranked its faces and endings, and with D3 chose the arrangement, and but for magnetic metals and some other magnets set the film's thinning and inner displacements and each slab's far face, which DFT holds as they are. r²SCAN+rVV10 in our DFT code (PAW, 480 eV, dipole correction) relaxed up to 6 Å on each side of the interface, and the same atoms of each slab alone, for up to three pairs of endings. The values are those of the pair with the highest work of separation less the cost of its two cuts, which is the potential's less what the bare slabs gain in DFT. Band edges are those of the unstrained bulk crystals in HSE06, plus any spin–orbit shift from r²SCAN in VASP, lined up by the atoms' potentials in each slab's middle, and followed to the interface along any field there.", "check_against_measurements": {"summary": "The barriers were compared with published measurements on 249 pairs, whatever face was measured and with a pair's two barriers related by its measured gap, and were 0.45 eV off for electrons and 0.53 for holes (root mean square), with the largest misses on wide gaps. Their differences between two substrates under one metal beat predicting none, though for electrons only narrowly without the gaps of over 5 eV, but those between two metals on one substrate didn't: they were 0.44 eV off against 0.38, though 70% of those measured at 0.2 eV or more had the right sign. The works were compared with those of 62 pairs, mostly from liquid drops on ceramics or glass and then raised by 28% (the median by which the solid metals' calculated surface energies exceed their liquids' measured surface tensions), and were 0.76 J/m² too high on average, most of all on nitrides, SiC and diamond, and their differences were worse than predicting none (1.04 against 0.54 J/m²). The dipole is unchecked. Where two metals' barriers were calculated to differ by 0.65 eV or more, the measured difference was typically a third of that, so a ranking of metals is the calculation's, and may not hold in real contacts. The 25 electron barriers that were calculated at 0.6 eV or less, with 1.5 eV or more for holes, were 0.5 eV too low on average. About a fifth of the library was added after this comparison: most of its magnets, ordered alloys and semimetals, every crystal of over 24 atoms, and those with Pr, Nd or a noble gas. Eleven electron barriers with those metals, seven of them Cr's, were then 0.77 eV off, or 0.43 without Cr on BN, which was 2.2 eV too low. Three more were stopped unfinished.", "properties": {"electron barrier": {"bar": "missed, with an error in a change of substrate of 0.63 eV, against a bar of 0.40 and 1.31 for predicting no change", "least_change_taken_as_resolved": "0.65 eV"}, "hole barrier": {"bar": "missed, with an error in a change of substrate of 0.80 eV, against a bar of 0.40 and 1.71 for predicting no change", "least_change_taken_as_resolved": "0.8 eV"}}, "failed": {"a barrier's change between two metals on one substrate": "an error of 0.44 eV, against a bar of 0.40 and 0.38 for predicting no change", "work of separation": "an error in a change of 1.04 J/m², against a bar of 0.45 and 0.54 for predicting no change"}}, "known_limit": "Against measurements of liquid metals on crystals with a gap, this method's works of separation did worse than predicting no change. They are those of ideal, clean faces, and can be many times the measured ones, above all on diamond, SiC and nitrides.", "warnings": ["Nothing tests how far the two crystals would react in time, or whether this interface could be grown. Other faces, endings or oxygen contents can give very different values."], "caution": "Some of these results are doubtful; see the notes after them.", "substrate": {"formula": "YCuO2", "space_group": "P6_3/mmc", "lattice_lengths_A": [3.519, 3.519, 11.347], "face": "(10-10)", "cells_in_the_ending": 1, "outer_planes_before_relaxing": "CuO₂, Y₂ at 1.0 Å, CuO₂ at 2.0 Å", "on_the_relaxed_bare_face": "each element's outermost atom lies at a depth of 0.0 Å for O, 0.0 Å for Cu and 0.9 Å for Y", "hse06_gap_eV": 3.93, "r2scan_rvv10_gap_without_spin_orbit_coupling_eV": 2.94, "spin_orbit_coupling_included": true, "bare_ionisation_energy_eV": 5.76, "bare_electron_affinity_eV": 1.83}, "film": {"formula": "PtSb", "space_group": "P6_3/mmc", "lattice_lengths_A": [4.16, 4.16, 5.52], "face": "(10-11)", "cells_in_the_ending": 1, "outer_planes_before_relaxing": "Pt, PtSb at 1.4 Å, Sb at 1.8 Å", "on_the_relaxed_bare_face": "each element's outermost atom lies at a depth of 0.0 Å for Pt and 0.6 Å for Sb", "note": "The lattice lengths are the unstrained crystal's, and the bare levels the strained film's.", "bare_work_function_eV": 4.99}, "fit": "3 cells of PtSb(10-11) on 2 of YCuO₂(10-10), with [11-2-3] along [1-210], in 79.9 Å² and 144 atoms; the film is strained by +2.1% and −4.9% in the plane and +1.7% along its normal", "values": {"electron_barrier_eV": 2.29, "hole_barrier_eV": 1.64, "work_of_separation_J_per_m2": 0.97, "shortest_distance_across_A": 2.24, "interface_dipole_eV": 0.86}, "standard_errors": {}, "definitions": {"electron_barrier_eV": "The substrate's conduction edge less the Fermi level.", "hole_barrier_eV": "The Fermi level less the substrate's valence edge.", "work_of_separation_J_per_m2": "The energy to part the interface into two relaxed slabs, with the film still strained.", "shortest_distance_across_A": "The shortest distance between an atom of the substrate and one of the film.", "interface_dipole_eV": "How far joining raises the film's levels against the substrate's, from where a common vacuum level puts them."}, "search": ["the learned potential PET-MAD, with D3's dispersion, relaxed 32 placings of 2 pairs of endings, and has a work of separation of 1.05 J/m² for this one", "YCuO₂ ends, before relaxing and in one cell of its face, in CuO₂, Y₂ at 1.0 Å, CuO₂ at 2.0 Å", "PtSb ends, before relaxing and in one cell of its face, in Pt, PtSb at 1.4 Å, Sb at 1.8 Å"], "other_endings": ["in the same DFT with PtSb ending in PtSb, Sb at 0.5 Å, Pt at 1.8 Å, which ranks 0.29 J/m² behind: electron barrier 2.16 eV, hole barrier 1.77 eV, dipole +0.73 eV and work of separation 0.67 J/m², with a bare work function of 4.73 eV for PtSb and Sb–O nearest across (its joined cell's furthest atom, of O, moved 0.49 Å)"], "bonding": "shortest distance across 2.24 Å (Pt–O, the film's atom first); contacts within 1.17 times their covalent radii and 0.7 Å of both atoms' shortest: Pt–O 2.5 per nm² at 2.24 Å, Pt–Cu 3.8 per nm² at 2.50–2.85 Å, Pt–Y 3.8 per nm² at 3.15–3.78 Å, Sb–Y 2.5 per nm² at 3.55–3.72 Å", "structure": {"cell_A": [[-7.038, 0.0, 0.0], [-3.519, -11.347, 0.0], [0.0, 0.0, 43.2]], "symbols": "Cu O O Y Y Cu O O Cu O O Y Y Cu O O Cu O O Y Y Cu O O Cu O O Y Y Cu O O Cu O O Y Y Cu O O Cu O O Y Y Cu O O Cu O O Y Y Cu O O Cu O O Y Y Cu O O Cu O O Y Y Cu O O Cu O O Y Y Cu O O Cu O O Y Y Cu O O Cu O O Y Y Cu O O Sb Pt Sb Pt Sb Pt Sb Pt Sb Pt Sb Pt Sb Pt Sb Pt Sb Pt Sb Pt Sb Pt Sb Pt Sb Pt Sb Pt Sb Pt Sb Pt Sb Pt Sb Pt Sb Pt Sb Pt Sb Pt Sb Pt Sb Pt Sb Pt", "substrate_atoms": 96, "positions_from_the_learned_potential_A": [[-7.03, -8.51, 7.03], [-7.03, -10.32, 6.99], [-7.04, -6.71, 7.0], [-5.28, -11.17, 7.92], [-5.28, -5.86, 7.92], [-3.52, -2.84, 8.98], [-3.51, -1.03, 8.89], [-3.52, -4.64, 8.89], [-5.28, -8.51, 9.95], [-5.28, -10.32, 9.95], [-5.28, -6.7, 9.96], [-3.52, -0.04, 10.94], [-7.04, -5.63, 10.94], [-5.28, -2.84, 11.96], [-5.28, -1.02, 11.96], [-5.28, -4.65, 11.96], [-7.04, -8.51, 12.98], [-7.04, -10.32, 12.98], [-7.04, -6.7, 12.98], [-1.76, 0.0, 13.99], [-5.28, -5.67, 13.99], [-3.52, -2.84, 15.01], [-3.52, -1.02, 15.01], [-3.52, -4.65, 15.01], [-5.28, -8.51, 16.02], [-5.28, -10.32, 16.02], [-5.28, -6.7, 16.02], [-3.52, 0.0, 17.04], [-7.04, -5.67, 17.04], [-5.28, -2.84, 18.05], [-5.28, -1.02, 18.05], [-5.28, -4.65, 18.05], [-7.03, -8.52, 19.07], [-7.05, -10.33, 19.08], [-7.03, -6.71, 19.07], [-1.77, -0.02, 20.09], [-5.28, -5.67, 20.08], [-3.55, -2.84, 21.18], [-3.53, -1.03, 21.14], [-3.5, -4.66, 21.11], [-5.31, -8.51, 22.01], [-5.33, -10.3, 22.08], [-5.27, -6.73, 22.07], [-3.5, -0.0, 23.14], [-7.04, -5.73, 23.17], [-5.15, -2.85, 23.53], [-5.34, -1.07, 23.85], [-5.23, -4.62, 23.78], [-3.51, -8.51, 7.03], [-3.52, -10.32, 6.99], [-3.52, -6.71, 7.0], [-8.79, -11.17, 7.92], [-8.8, -5.86, 7.92], [-7.04, -2.84, 8.98], [-7.03, -1.03, 8.89], [-7.04, -4.64, 8.89], [-8.8, -8.51, 9.95], [-8.8, -10.32, 9.95], [-8.8, -6.7, 9.96], [-7.04, -0.04, 10.94], [-3.52, -5.63, 10.94], [-1.76, -2.84, 11.96], [-1.76, -1.02, 11.96], [-1.76, -4.65, 11.96], [-3.52, -8.51, 12.98], [-3.52, -10.32, 12.98], [-3.52, -6.7, 12.98], [-5.28, 0.0, 13.99], [-8.8, -5.67, 13.99], [-7.04, -2.84, 15.01], [-7.04, -1.02, 15.01], [-7.04, -4.65, 15.01], [-8.8, -8.51, 16.02], [-8.8, -10.32, 16.02], [-8.8, -6.7, 16.02], [-7.04, 0.0, 17.04], [-3.52, -5.67, 17.04], [-1.76, -2.84, 18.05], [-1.76, -1.02, 18.05], [-1.76, -4.65, 18.05], [-3.53, -8.51, 19.07], [-3.53, -10.32, 19.08], [-3.51, -6.7, 19.07], [-5.29, -0.01, 20.1], [-8.78, -5.67, 20.07], [-7.02, -2.83, 21.18], [-7.06, -1.01, 21.15], [-7.03, -4.65, 21.15], [-8.71, -8.53, 22.18], [-8.8, -10.32, 22.08], [-8.75, -6.73, 22.06], [-3.58, -11.23, 23.17], [-3.47, -5.74, 23.06], [-1.64, -2.83, 24.13], [-1.76, -1.06, 23.87], [-1.76, -4.66, 23.99], [-7.12, -4.36, 36.21], [-2.43, -3.01, 35.68], [-3.53, -5.41, 35.68], [-7.07, -2.28, 34.38], [-2.39, -2.97, 33.09], [-3.6, -5.39, 32.89], [-5.99, -4.04, 32.57], [-8.38, -4.73, 31.3], [-3.71, -5.46, 30.08], [-6.12, -4.06, 29.83], [-1.46, -2.7, 29.52], [-3.85, -3.41, 28.33], [-6.33, -4.12, 27.14], [-1.64, -2.75, 26.83], [-2.67, -5.19, 26.43], [-6.32, -2.03, 25.59], [-5.95, -8.14, 36.21], [-8.3, -6.79, 35.68], [-9.39, -9.2, 35.68], [-5.9, -6.07, 34.38], [-8.25, -6.75, 33.09], [-9.46, -9.18, 32.89], [-4.82, -7.82, 32.57], [-7.21, -8.51, 31.3], [-9.6, -9.21, 30.11], [-4.94, -7.84, 29.8], [-7.33, -6.51, 29.45], [-2.62, -7.23, 28.28], [-5.07, -7.89, 27.1], [-7.49, -6.61, 26.63], [-8.09, -8.76, 25.19], [-5.05, -5.86, 25.59], [-1.26, -0.58, 36.21], [-7.12, -10.57, 35.68], [-4.7, -1.63, 35.68], [-4.72, -9.85, 34.38], [-7.08, -10.53, 33.09], [-4.77, -1.61, 32.89], [-0.13, -0.25, 32.57], [-2.52, -0.95, 31.3], [-4.92, -1.62, 30.09], [-0.24, -0.28, 29.81], [-6.17, -10.27, 29.45], [-8.53, -10.94, 28.29], [-0.45, -0.24, 27.08], [-6.34, -10.22, 26.63], [-3.95, -1.34, 26.57], [-3.47, -9.43, 25.75]], "relaxed_positions_A": [[-7.03, -8.51, 7.03], [-7.03, -10.32, 6.99], [-7.04, -6.71, 7.0], [-5.28, -11.17, 7.92], [-5.28, -5.86, 7.92], [-3.52, -2.84, 8.98], [-3.51, -1.03, 8.89], [-3.52, -4.64, 8.89], [-5.28, -8.51, 9.95], [-5.28, -10.32, 9.95], [-5.28, -6.7, 9.96], [-3.52, -0.04, 10.94], [-7.04, -5.63, 10.94], [-5.28, -2.84, 11.96], [-5.28, -1.02, 11.96], [-5.28, -4.65, 11.96], [-7.04, -8.51, 12.98], [-7.04, -10.32, 12.98], [-7.04, -6.7, 12.98], [-1.76, 0.0, 13.99], [-5.28, -5.67, 13.99], [-3.52, -2.84, 15.01], [-3.52, -1.02, 15.01], [-3.52, -4.65, 15.01], [-5.28, -8.51, 16.02], [-5.28, -10.32, 16.02], [-5.28, -6.7, 16.02], [-3.52, 0.0, 17.04], [-7.04, -5.67, 17.04], [-5.28, -2.84, 18.05], [-5.28, -1.02, 18.05], [-5.28, -4.65, 18.05], [-7.03, -8.51, 19.09], [-7.04, -10.33, 19.08], [-7.03, -6.7, 19.07], [-1.76, -0.02, 20.09], [-5.28, -5.66, 20.09], [-3.57, -2.85, 21.2], [-3.53, -1.03, 21.14], [-3.5, -4.66, 21.11], [-5.33, -8.51, 22.01], [-5.33, -10.29, 22.07], [-5.28, -6.73, 22.06], [-3.5, -0.01, 23.13], [-7.04, -5.7, 23.16], [-5.15, -2.83, 23.52], [-5.35, -1.06, 23.83], [-5.21, -4.61, 23.72], [-3.51, -8.51, 7.03], [-3.52, -10.32, 6.99], [-3.52, -6.71, 7.0], [-8.79, -11.17, 7.92], [-8.8, -5.86, 7.92], [-7.04, -2.84, 8.98], [-7.03, -1.03, 8.89], [-7.04, -4.64, 8.89], [-8.8, -8.51, 9.95], [-8.8, -10.32, 9.95], [-8.8, -6.7, 9.96], [-7.04, -0.04, 10.94], [-3.52, -5.63, 10.94], [-1.76, -2.84, 11.96], [-1.76, -1.02, 11.96], [-1.76, -4.65, 11.96], [-3.52, -8.51, 12.98], [-3.52, -10.32, 12.98], [-3.52, -6.7, 12.98], [-5.28, 0.0, 13.99], [-8.8, -5.67, 13.99], [-7.04, -2.84, 15.01], [-7.04, -1.02, 15.01], [-7.04, -4.65, 15.01], [-8.8, -8.51, 16.02], [-8.8, -10.32, 16.02], [-8.8, -6.7, 16.02], [-7.04, 0.0, 17.04], [-3.52, -5.67, 17.04], [-1.76, -2.84, 18.05], [-1.76, -1.02, 18.05], [-1.76, -4.65, 18.05], [-3.53, -8.51, 19.08], [-3.53, -10.32, 19.08], [-3.51, -6.7, 19.08], [-5.29, -0.01, 20.1], [-8.77, -5.66, 20.07], [-7.0, -2.82, 21.2], [-7.05, -1.0, 21.15], [-7.03, -4.64, 21.15], [-8.71, -8.52, 22.07], [-8.78, -10.31, 22.07], [-8.73, -6.73, 22.06], [-3.57, -11.21, 23.16], [-3.46, -5.76, 23.06], [-1.66, -2.83, 24.11], [-1.75, -1.05, 23.85], [-1.77, -4.63, 23.95], [-7.1, -4.36, 36.24], [-2.4, -3.01, 35.71], [-3.5, -5.42, 35.71], [-7.04, -2.29, 34.41], [-2.36, -2.97, 33.12], [-3.57, -5.4, 32.92], [-5.96, -4.04, 32.6], [-8.36, -4.73, 31.34], [-3.72, -5.46, 30.12], [-6.15, -4.06, 29.83], [-1.49, -2.73, 29.54], [-3.88, -3.42, 28.33], [-6.33, -4.12, 27.13], [-1.64, -2.77, 26.86], [-2.68, -5.23, 26.46], [-6.37, -2.04, 25.55], [-5.92, -8.15, 36.24], [-8.27, -6.79, 35.71], [-9.36, -9.2, 35.71], [-5.87, -6.07, 34.41], [-8.23, -6.75, 33.12], [-9.43, -9.18, 32.92], [-4.79, -7.82, 32.6], [-7.19, -8.52, 31.34], [-9.61, -9.23, 30.14], [-4.95, -7.84, 29.81], [-7.32, -6.52, 29.46], [-2.61, -7.21, 28.35], [-5.06, -7.87, 27.09], [-7.48, -6.61, 26.65], [-8.13, -8.81, 25.35], [-5.04, -5.83, 25.58], [-1.23, -0.58, 36.24], [-7.1, -10.58, 35.71], [-4.67, -1.63, 35.71], [-4.7, -9.85, 34.41], [-7.05, -10.54, 33.12], [-4.74, -1.61, 32.92], [-0.1, -0.26, 32.6], [-2.49, -0.95, 31.34], [-4.93, -1.63, 30.13], [-0.26, -0.31, 29.83], [-6.19, -10.27, 29.47], [-8.53, -10.98, 28.32], [-0.47, -0.28, 27.12], [-6.31, -10.24, 26.68], [-3.97, -1.35, 26.56], [-3.51, -9.49, 25.79]], "largest_force_eV_per_A": 0.041}, "notes_on_the_results": {"warnings": ["The joined cell has rearranged, moving an atom of Sb in PtSb by 1.2 Å, and another search could end elsewhere."]}, "run_times": ["structure search with the learned potential PET-MAD and D3 (144 atoms): 377 s on 16 vCPUs (AMD EPYC).", "r²SCAN+rVV10 potentials and edges of a bulk crystal in our DFT code (8 atoms): 6 s on 16 vCPUs (AMD EPYC).", "HSE06 band edges of a bulk crystal in our DFT code (8 atoms): 12 s on 16 vCPUs (AMD EPYC).", "r²SCAN+rVV10 relaxation of a slab in our DFT code, 5 runs (48 to 144 atoms): 86 to 462 s each on 16 vCPUs (AMD EPYC, Intel Xeon).", "r²SCAN+rVV10 single point of a slab in our DFT code, 2 runs (144 atoms): 230 to 420 s each on 60 vCPUs (AMD EPYC, Intel Xeon).", "r²SCAN+rVV10 single point of a slab in our DFT code, 3 runs (48 to 96 atoms): 89 to 152 s each on 16 vCPUs (AMD EPYC, Intel Xeon)."]}